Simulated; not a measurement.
{"formula": "Sn5Te7", "space_group": "P-3m1", "property": "pair of antisites", "of": {"defect": "Sn and Te on each other's sites", "charge": 0}, "method": {"name": "r²SCAN+rVV10 supercell, relaxed in a fixed cell", "program": "dft", "known_error": "It wasn't checked against measurement; in our tests larger cells changed it by up to 0.52 eV, and may change it by more where the two atoms aren't neighbours or leave their sites."}, "notes": ["Two nearby atoms of unlike elements, from among Sn and Te, were exchanged in a supercell of 84 atoms that repeats every 11.3 Å, and all atoms were relaxed in the fixed cell.", "An element's sites are numbered in the order in which the structure lists them.", "The values leave out spin–orbit coupling."], "values": {"energy_to_exchange_two_nearby_atoms_eV": 1.15}, "structure": {"cell": {"a": 4.265, "c": 24.149}, "sites": [["Sn", "1a", 0, 0, 0], ["Sn", "2d", "1/3", "2/3", 0.1615], ["Sn", "2d", "1/3", "2/3", 0.42], ["Te", "1b", 0, 0, 0.5], ["Te", "2c", 0, 0, 0.2293], ["Te", "2d", "1/3", "2/3", 0.6482], ["Te", "2d", "1/3", "2/3", 0.9241]], "relaxed_in": "r²SCAN+rVV10", "starting_structure": "a guess, made by putting other elements into another crystal's structure, and relaxing or resizing it with learned potentials"}, "ground_state": {"method": "r²SCAN+rVV10", "program": "dft", "energy_above_hull_meV_per_atom": 0, "magnetic_order": "none"}, "notes_on_the_results": {"notes": ["The cheapest pair is Sn2–Te2 (2.96 Å), whose exchange takes 1.15 eV.", "The mean distance to the atoms that were nearest to each site goes from 3.09 to 3.23 Å with Te on Sn2's site (1 Sn and 5 Te, which end at 2.86 to 3.63 Å) and from 2.96 to 3.24 Å with Sn on Te2's site (1 Te and 2 Sn, which end at 3.14 to 3.31 Å). Those atoms are each site's nearest before the swap, and needn't be so afterwards. The distances that shorten by 0.4 Å or more, to under 3.6 Å, are 2 Sn–Te from 3.85 to 3.09 Å and 1 Sn–Te from 3.85 to 3.25 Å. One Sn atom moves by 0.8 Å.", "A learned potential (PET-OMat) gave DFT its first guesses, and found no other low minimum by pushing the atoms around this pair, leaving aside any in which it goes back. Also relaxed: Sn1–Te4 (3.07 Å), 0.01 eV higher; Sn3–Te3 (2.96 Å), 0.03 eV higher; Sn3–Te1 (3.13 Å), 0.19 eV higher; Sn2–Te4 (3.21 Å), 0.27 eV higher; Sn1–Te2 (5.54 Å), 0.41 eV higher; Sn2–Te3 (5.21 Å), 0.44 eV higher; Sn3–Te2 (5.22 Å), 0.44 eV higher. Part of that comparison is only on the relaxation's coarser k-points."]}, "run_times": {"this_property": ["The learned potential PET-OMat, relaxations of a supercell with an antisite pair (84 atoms, 8 defect positions): 1.9 min on 16 vCPUs (AMD EPYC).", "r²SCAN+rVV10 relaxation in a fixed cell, 9 runs (84 atoms, 12 k-points): from 3.5 min (5 steps) to 17 min (7 steps) on 16 vCPUs (Intel Xeon), summing to 69 min.", "r²SCAN+rVV10 single point, 5 runs: from 48 s (12 atoms, 420 k-points) to 19 min (84 atoms, 60 k-points) on 16 vCPUs (Intel Xeon), summing to 60 min.", "r²SCAN+rVV10 single point (12 atoms, 84 k-points): 84 s on 4 vCPUs (Intel Xeon).", "Together these used 35 vCPU-hours.", "Its runs, timed or not, include those on the perfect crystal."]}}